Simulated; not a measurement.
{"property": "nucleation of a metal on a surface: a small cluster, flat against heaped", "metal": "Au", "atoms": 2, "substrate": "bare rutile TiO₂(110)", "series": ["Au clusters on bare rutile TiO₂(110), by the number of atoms", "Clusters of 2 atoms on bare rutile TiO₂(110), by the metal", "Clusters of 2 Au atoms, by the substrate"], "slab": "The slab was cut from the bulk crystal, with 3 trilayers, of which the lowest is held. Its back has split water, which stands in for the crystal below. Its cell has 126 atoms. Binding on this face swings with the number of layers. The slab's highest filled level lies in its lower half, about 0.3 eV inside the upper half's gap.", "method": "Plane-wave PAW DFT, with a dipole correction, a 2×2 k-mesh and 0.03 eV of Gaussian smearing, from which the energies are extrapolated to none. r²SCAN+rVV10 (cutoff 570 eV) chose the structures. PBEsol (510 eV) and rev-vdW-DF2 (510 eV) relaxed those again wherever they give a value, with no wider search. All are on r²SCAN+rVV10's lattice. HSE06+D3(BJ) (510 eV) gives single points on r²SCAN+rVV10's structures. In the DFT code each final energy had a search for lower electronic states with collinear spins, which doesn't try every magnetic order. There is no spin–orbit, zero-point or thermal term, and no vibrations were calculated. The free atom is in each method's lowest state, which needn't be the real atom's.", "search": "The learned potentials PET-MAD-S v1.6.0 and PET-OMat-S v1.0.0 (with D3) and a third one relaxed 350 random, grown and altered starts, and any that split or came within 4.3 Å of its periodic image was dropped. r²SCAN+rVV10 at 450 eV on a 1×1 k-mesh shifted off Γ began to relax 11 of their low structures, and went on with 5, of which 3 had the full settings. A potential also chose some of the relaxations' steps, but every structure here ends on DFT's own forces (at most 0.06 eV/Å, or 0.08 in the other relaxed methods).", "definitions": "A cluster is heaped if an atom sits on top of others, or stands over 1.2 Å above one and clearly further from the slab, so an upright one counts. Any other is called flat, and can be tilted, puckered or even three-dimensional. Either may be a saddle. One under which a bond of the slab has parted counts apart, as reacted. Reactions, alloying and defects weren't searched for. But for their difference, the energies are of the lower of flat and heaped, and a positive binding is a gain.", "known_errors": "This method missed our own marks against measurements. In r²SCAN+rVV10, dimers' binding on metals had a median error of 47% (0.09 eV; always guessing the measured median gives 34%), too strong in 6 of 14, with the right sign in 10 of 11 changes over 0.1 eV. Lone atoms' binding, nearly all on metals, had a median error of 26% (0.53 eV; always guessing the measured median gives 15%), too strong in 21 of 26, with the right sign in 48 of 62 changes over 0.1 eV. Whether the flat cluster of six is the lower gave the observed wetting in 50 of 59 pairs, and wrongly said 'wets' in 9 and 'does not wet' in 0, while guessing that metals alone are wetted gets 50. No nitride, silica or passivated face was among these. A search of twice the effort from another seed, on 25 random pairs of this sort, ended over 0.1 eV lower for 8 of 129 structures and as much higher for 1 (by at most 1.2 eV, or 11% of that one's binding against free atoms). It found 6 forms that the first hadn't, and missed 3. With a denser mesh (and a metal one layer thicker) or a wider sheet, the binding per atom of 12 clusters of four against free atoms moved by at most 0.09 eV (2%). Heaped less flat moved by at most 0.11 eV (10% of its mean size), but for one case whose new search missed the lowest heap, by 2.0 eV.", "energies_eV": {"heaped less flat, for the whole cluster (positive if flat is lower)": {"r²SCAN+rVV10": 0.82, "PBEsol": 0.72, "rev-vdW-DF2": 0.61, "HSE06+D3(BJ)": 0.73}, "binding per atom, against lone adatoms": {"r²SCAN+rVV10": 1.29, "PBEsol": 1.39, "rev-vdW-DF2": 1.25, "HSE06+D3(BJ)": 1.27}, "binding of the last atom, against a lone adatom": {"r²SCAN+rVV10": 2.57, "PBEsol": 2.77, "rev-vdW-DF2": 2.5, "HSE06+D3(BJ)": 2.55}, "energy per atom over the bulk metal": {"r²SCAN+rVV10": 1.49, "PBEsol": 1.52, "rev-vdW-DF2": 1.36}, "binding per atom, against free atoms": {"r²SCAN+rVV10": 2.33, "PBEsol": 2.21, "rev-vdW-DF2": 2.01, "HSE06+D3(BJ)": 2.08}}, "agreement_on_the_sign": {"heaped less flat, for the whole cluster (positive if flat is lower)": "all 4 methods agree", "binding per atom, against lone adatoms": "all 4 methods agree"}, "structures_in_r²SCAN+rVV10": {"surface_cell_ang": [[10.97, 0.0], [3.31, 10.46]], "flat": {"shape": "a line", "raised_atoms": 0, "distances_between_neighbours_ang": [2.5], "each_atom's_nearest_in_the_slab_ang": ["O 2.25", "O 2.24"], "heights_over_the_clean_slab's_highest_atom_but_H_ang": [1.22, 1.22], "largest_move_of_a_slab_atom_but_H_ang": 0.24, "bader_charge_e": 0.11, "atoms'_Hirshfeld_moments_muB": [0.0, 0.0], "moment_of_the_cell_muB": 0.0, "highest_filled_and_lowest_empty_level_on_the_mesh_from_the_vacuum_eV": [-6.78, -5.04], "binding_within_the_cluster_lifted_off_and_frozen_eV": 2.47, "binding_of_that_frozen_cluster_to_the_slab_eV": 2.19, "distance_to_its_periodic_image_ang": 9.7, "atoms_from_its_middle_ang": ["Au -0.74 1.01 0.00", "Au 0.74 -1.01 0.00"], "nearest_slab_atoms_ang": ["O 1.86 -2.54 -1.19", "O -1.86 2.54 -1.19", "Ti 0.00 0.00 -2.41", "O -1.96 0.10 -2.47", "O 0.49 1.90 -2.46", "O -0.50 -1.89 -2.47", "O 1.96 -0.09 -2.47"]}, "heaped": {"shape": "a line", "raised_atoms": 1, "distances_between_neighbours_ang": [2.46], "each_atom's_nearest_in_the_slab_ang": ["O 4.26", "O 2.19"], "heights_over_the_clean_slab's_highest_atom_but_H_ang": [3.11, 0.97], "largest_move_of_a_slab_atom_but_H_ang": 0.14, "bader_charge_e": 0.0, "atoms'_Hirshfeld_moments_muB": [0.0, 0.0], "moment_of_the_cell_muB": 0.0, "highest_filled_and_lowest_empty_level_on_the_mesh_from_the_vacuum_eV": [-6.44, -5.2], "binding_within_the_cluster_lifted_off_and_frozen_eV": 2.47, "binding_of_that_frozen_cluster_to_the_slab_eV": 1.36, "distance_to_its_periodic_image_ang": 10.1, "atoms_from_its_middle_ang": ["Au 0.10 -0.59 1.07", "Au -0.10 0.59 -1.07"], "nearest_slab_atoms_ang": ["O -0.17 1.24 -3.16", "Ti -0.64 -0.72 -3.43", "O 1.29 -0.78 -3.29", "O -2.56 1.97 -2.05", "Ti 1.77 1.08 -3.47", "O -0.19 3.71 -2.05", "Ti -1.40 2.88 -3.13"]}}, "states_in_HSE06+D3(BJ)": {"flat": {"moment_of_the_cell_muB": 0.0, "highest_filled_and_lowest_empty_level_on_the_mesh_from_the_vacuum_eV": [-6.98, -4.58]}, "heaped": {"moment_of_the_cell_muB": 0.0, "highest_filled_and_lowest_empty_level_on_the_mesh_from_the_vacuum_eV": [-6.76, -4.78]}, "clean slab": {"band_edges_from_the_vacuum_on_a_2x2_mesh_through_Gamma_eV": [-8.27, -4.88]}, "D3's_part_of_heaped_less_flat_which_can_jump_with_coordination_eV": 0.26}, "lone_adatom": {"binding_against_the_free_atom_eV": {"r²SCAN+rVV10": 1.04, "PBEsol": 0.82, "rev-vdW-DF2": 0.76, "HSE06+D3(BJ)": 0.81}, "in_r²SCAN+rVV10": {"each_atom's_nearest_in_the_slab_ang": ["O 2.25"], "heights_over_the_clean_slab's_highest_atom_but_H_ang": [1.15], "largest_move_of_a_slab_atom_but_H_ang": 0.19, "bader_charge_e": 0.04, "atoms'_Hirshfeld_moments_muB": [0.7], "moment_of_the_cell_muB": 1.0, "highest_filled_and_lowest_empty_level_on_the_mesh_from_the_vacuum_eV": [-6.18, -5.12]}}, "free_atom's_unpaired_electrons": {"r²SCAN+rVV10": 1.0, "PBEsol": 1.0, "rev-vdW-DF2": 1.0, "HSE06+D3(BJ)": 1.0}, "bulk_metal_cohesive_energy_eV": {"r²SCAN+rVV10": 3.82, "PBEsol": 3.73, "rev-vdW-DF2": 3.37}, "clean_slab_in_r²SCAN+rVV10": {"band_edges_from_the_vacuum_on_a_2x2_mesh_through_Gamma_eV": [-7.53, -5.3]}, "run_times": ["relaxations with a learned potential, and not DFT, 4 runs (127 to 128 atoms): 2 to 19 s each on one shared H100.", "search for a cluster's structures on the learned potential PET-MAD-S v1.6.0, 2 runs (127 to 128 atoms): 623 to 961 s each on 8 vCPUs (AMD EPYC).", "search for a cluster's structures on the learned potential PET-OMat-S v1.0.0, 2 runs (127 to 128 atoms): 280 to 306 s each on 8 vCPUs (AMD EPYC, Intel Xeon).", "r²SCAN+rVV10 points of a first look at a cluster, in the DFT code, 3 runs (127 to 128 atoms): 172 to 379 s each on 8 vCPUs (AMD EPYC 9755, Intel Xeon).", "r²SCAN+rVV10 points of a first look at a cluster (first steps chosen on PET-OMat-S v1.0.0, corrected to them), in the DFT code, 7 runs (127 to 128 atoms): 158 to 558 s each on 8 vCPUs (AMD EPYC, AMD EPYC 9755, Intel Xeon).", "r²SCAN+rVV10 points of a first look at a cluster (first steps chosen on PET-MAD-S v1.6.0, corrected to them), in the DFT code, 6 runs (127 to 128 atoms): 153 to 721 s each on 8 vCPUs (AMD EPYC, Intel Xeon).", "r²SCAN+rVV10 points that relax a cluster (first steps chosen on PET-OMat-S v1.0.0, corrected to them), in the DFT code, 5 runs (127 to 128 atoms): 59 to 426 s each on 8 vCPUs (AMD EPYC, Intel Xeon).", "r²SCAN+rVV10 points that relax a cluster (first steps chosen on PET-MAD-S v1.6.0, corrected to them), in the DFT code, 2 runs (127 to 128 atoms): 56 to 718 s each on 8 vCPUs (AMD EPYC, Intel Xeon).", "r²SCAN+rVV10 points that relax a cluster, with the search for lower states (first steps chosen on PET-OMat-S v1.0.0, corrected to them), in the DFT code, 3 runs (127 to 128 atoms): 345 to 664 s each on 16 vCPUs (AMD EPYC, Intel Xeon).", "r²SCAN+rVV10 points that relax a cluster, with the search for lower states (first steps chosen on PET-MAD-S v1.6.0, corrected to them), in the DFT code (128 atoms): 420 s on 16 vCPUs (AMD EPYC).", "PBEsol points that relax a cluster, with the search for lower states (first steps chosen on PET-OMat-S v1.0.0, corrected to them), in the DFT code, 2 runs (127 to 128 atoms): 266 to 586 s each on 16 vCPUs (Intel Xeon).", "rev-vdW-DF2 points that relax a cluster, with the search for lower states (first steps chosen on PET-OMat-S v1.0.0, corrected to them), in the DFT code, 2 runs (127 to 128 atoms): 364 to 566 s each on 16 vCPUs (Intel Xeon, Intel Xeon 6975P-C).", "HSE06+D3(BJ) single point of a cluster on its slab, with the search for lower states, in the DFT code, 3 runs (127 to 128 atoms): 58 to 84 s each on one H100.", "r²SCAN+rVV10 single points of a cluster lifted off its slab, with the search for lower states, in the DFT code, 2 runs (2 atoms): 71 to 122 s each on 8 vCPUs (AMD EPYC 9755, Intel Xeon).", "PBEsol points that relax a cluster, with the search for lower states (first steps chosen on PET-MAD-S v1.6.0, corrected to them), in the DFT code (128 atoms): 792 s on 16 vCPUs (Intel Xeon).", "rev-vdW-DF2 points that relax a cluster, with the search for lower states (first steps chosen on PET-MAD-S v1.6.0, corrected to them), in the DFT code (128 atoms): 278 s on 16 vCPUs (AMD EPYC).", "r²SCAN+rVV10 relaxation of a clean slab (126 atoms): 274 s on 16 vCPUs (AMD EPYC).", "test of whether clusters break a slab's bonds, on the learned potential PET-MAD-S v1.6.0 (130 atoms): 302 s on 4 vCPUs (Intel Xeon).", "test of whether clusters break a slab's bonds, on the learned potential PET-OMat-S v1.0.0 (130 atoms): 266 s on 4 vCPUs (Intel Xeon).", "drawing of a cluster's random starts, 14 runs (127 to 132 atoms): 2 to 6 s each on 4 vCPUs (AMD EPYC, Intel Xeon).", "r²SCAN+rVV10 points that relax a cluster, in the DFT code (127 atoms): 405 s on 8 vCPUs (Intel Xeon).", "PBEsol relaxation of a clean slab, 2 runs (126 atoms): 44 to 120 s each on 16 vCPUs (AMD EPYC).", "rev-vdW-DF2 relaxation of a clean slab, 2 runs (126 atoms): 45 to 141 s each on 16 vCPUs (AMD EPYC).", "r²SCAN+rVV10 single point of a clean slab, with the search for lower states, in the DFT code (126 atoms): 204 s on 16 vCPUs (AMD EPYC).", "r²SCAN+rVV10 states of a free atom in the DFT code (1 atoms): 41 s on 8 vCPUs (AMD EPYC).", "r²SCAN+rVV10 relaxation of a bulk metal in the DFT code (1 atoms): 11 s on 8 vCPUs (AMD EPYC).", "r²SCAN+rVV10 single point of a clean slab, for its band edges, in the DFT code (126 atoms): 11 s on one H200.", "PBEsol single point of a clean slab, with the search for lower states, in the DFT code (126 atoms): 107 s on 16 vCPUs (AMD EPYC).", "PBEsol states of a free atom in the DFT code (1 atoms): 11 s on 8 vCPUs (AMD EPYC).", "PBEsol relaxation of a bulk metal in the DFT code (1 atoms): 8 s on 8 vCPUs (AMD EPYC).", "rev-vdW-DF2 single point of a clean slab, with the search for lower states, in the DFT code (126 atoms): 108 s on 16 vCPUs (AMD EPYC).", "rev-vdW-DF2 states of a free atom in the DFT code (1 atoms): 26 s on 8 vCPUs (AMD EPYC).", "rev-vdW-DF2 relaxation of a bulk metal in the DFT code (1 atoms): 9 s on 8 vCPUs (AMD EPYC).", "HSE06+D3(BJ) single point of a clean slab, with the search for lower states, in the DFT code (126 atoms): 60 s on one H200.", "HSE06+D3(BJ) states of a free atom in the DFT code (1 atoms): 36 s on 8 vCPUs (AMD EPYC).", "HSE06+D3(BJ) single point of a clean slab, for its band edges, in the DFT code (126 atoms): 9 s on one H200."]}